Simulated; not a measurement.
{"series": "Selective deposition: Hf(NO₃)₄ [tetrakis(nitrato)hafnium] on a layer of each inhibitor on amorphous SiO₂ with 4.1 OH per nm²", "what_changes": "the inhibitor", "about": "These values are gathered from the members' own records, and the series may have further members that aren't given here. A pair of members is compared in the methods that have both. The methods disagree on it if two put it in opposite orders, each by more than any stated margin, and it's otherwise too close to tell if one is within that margin. Signs are counted likewise. A percentage is null where the mean size is within the margin. Agreement between methods doesn't show that they're right.", "quantities": [{"quantity": "the whole precursor's adsorption energy on the full layer, in eV", "methods_and_checks": ["Plane-wave PAW DFT on slabs in the DFT code. Learned potentials proposed the structures, r²SCAN+rVV10 converged them, and any other method is a single point on those. Energies have no zero-point terms. Each member has the fastest of its searched reactions, by transition-state theory at 250 °C and 10 Pa, so the sort can change along the series. A product can fall back until its by-product leaves, or until a further step uses it up, which is assumed to take a second. An H atom that splits off an arriving molecule on a metal is assumed not to return. The layer is one packing in a small periodic cell, on an ideal slab, and a missing molecule repeats in every cell. A real layer has a range of gaps, and boundaries and dirt, and can spread aside to make room. A co-reactant can also change it, as by hydrolysing a silane's remaining ligands. So these numbers don't say whether a real film grows. No barrier in a layer has been checked against a measurement. Forty cases on layers were searched again, from another seed and with twice the effort. In r²SCAN+rVV10, 76 bound states moved by 0.06 eV on average (5% of the binding), and three were lower by 0.2 to 0.9 eV. 126 reactions' tops moved by 0.15 eV (13% of their mean distance from the gas's level): 12 were lower by 0.2 to 1.3 eV, and 14 higher by 0.2 to 1.0. So the fastest rate at 250 °C moved over a hundredfold on 17 of 75 faces. Both searches share their potentials and their rules for sites, and can miss the same path. These are calculated steps on ideal slabs, and no forecast of whether or where a film grows, even where the methods agree. A rule that we built on such steps called 22 of 50 published cases of selective deposition rightly (44%), where always saying “no selectivity” gets 25."], "members": [{"member": "AcOH [acetic acid]", "r²SCAN+rVV10": -1.52, "rev-vdW-DF2": -1.26, "optB88-vdW": -1.59, "HSE06-D3(BJ)": -1.32, "ωB97M-V": -1.55}, {"member": "SiMe₂(NMe₂)₂ [bis(dimethylamino)dimethylsilane]", "r²SCAN+rVV10": -0.55, "rev-vdW-DF2": -0.45, "optB88-vdW": -0.75, "HSE06-D3(BJ)": -0.52}, {"member": "SiMe₃(NMe₂) [(dimethylamino)trimethylsilane]", "r²SCAN+rVV10": -0.72, "rev-vdW-DF2": -0.57, "optB88-vdW": -0.93, "HSE06-D3(BJ)": -0.65, "ωB97M-V": -0.79}], "agreement": {"margin": 0.1, "all methods": {"on_each_member's_sign": {"agree": 3, "disagree": 0}, "on_each_pair's_order": {"agree": 3, "disagree": 0}}, "rev-vdW-DF2 against r²SCAN+rVV10": {"on_each_member's_sign": {"agree": 3, "disagree": 0}, "on_each_pair's_order": {"agree": 3, "disagree": 0}, "mean_difference": 0.17, "mean_absolute_difference_as_percent_of_the_mean_size": 18.3, "mean_absolute_difference_in_changes_between_members_as_percent_of_their_mean_size": 16.5}, "optB88-vdW against r²SCAN+rVV10": {"on_each_member's_sign": {"agree": 3, "disagree": 0}, "on_each_pair's_order": {"agree": 3, "disagree": 0}, "mean_difference": -0.16, "mean_absolute_difference_as_percent_of_the_mean_size": 17.2, "mean_absolute_difference_in_changes_between_members_as_percent_of_their_mean_size": 14.4}, "HSE06-D3(BJ) against r²SCAN+rVV10": {"on_each_member's_sign": {"agree": 3, "disagree": 0}, "on_each_pair's_order": {"agree": 3, "disagree": 0}, "mean_difference": 0.1, "mean_absolute_difference_as_percent_of_the_mean_size": 10.8, "mean_absolute_difference_in_changes_between_members_as_percent_of_their_mean_size": 17.5}, "ωB97M-V against r²SCAN+rVV10": {"on_each_member's_sign": {"agree": 2, "disagree": 0}, "on_each_pair's_order": {"agree": 1, "disagree": 0}, "mean_difference": -0.05, "mean_absolute_difference_as_percent_of_the_mean_size": 4.5, "mean_absolute_difference_in_changes_between_members_as_percent_of_their_mean_size": 5.0}}}, {"quantity": "the energy of the fastest reaction's top on the full layer, from the reactants, in eV", "methods_and_checks": ["Plane-wave PAW DFT on slabs in the DFT code. Learned potentials proposed the structures, r²SCAN+rVV10 converged them, and any other method is a single point on those. Energies have no zero-point terms. Each member has the fastest of its searched reactions, by transition-state theory at 250 °C and 10 Pa, so the sort can change along the series. A product can fall back until its by-product leaves, or until a further step uses it up, which is assumed to take a second. An H atom that splits off an arriving molecule on a metal is assumed not to return. The layer is one packing in a small periodic cell, on an ideal slab, and a missing molecule repeats in every cell. A real layer has a range of gaps, and boundaries and dirt, and can spread aside to make room. A co-reactant can also change it, as by hydrolysing a silane's remaining ligands. So these numbers don't say whether a real film grows. No barrier in a layer has been checked against a measurement. Forty cases on layers were searched again, from another seed and with twice the effort. In r²SCAN+rVV10, 76 bound states moved by 0.06 eV on average (5% of the binding), and three were lower by 0.2 to 0.9 eV. 126 reactions' tops moved by 0.15 eV (13% of their mean distance from the gas's level): 12 were lower by 0.2 to 1.3 eV, and 14 higher by 0.2 to 1.0. So the fastest rate at 250 °C moved over a hundredfold on 17 of 75 faces. Both searches share their potentials and their rules for sites, and can miss the same path. These are calculated steps on ideal slabs, and no forecast of whether or where a film grows, even where the methods agree. A rule that we built on such steps called 22 of 50 published cases of selective deposition rightly (44%), where always saying “no selectivity” gets 25."], "members": [{"member": "AcOH [acetic acid]", "note": "O–H* + Hf(NO₃)₄ → O–Hf(NO₃)₃* + HNO₃.", "r²SCAN+rVV10": 0.11, "rev-vdW-DF2": 0.44, "optB88-vdW": 0.09, "HSE06-D3(BJ)": 0.49, "ωB97M-V": 0.12}, {"member": "SiMe₂(NMe₂)₂ [bis(dimethylamino)dimethylsilane]", "note": "O–H* + Hf(NO₃)₄ → O–Hf(NO₃)₃* + HNO₃. Its top is a constrained structure, and no saddle.", "r²SCAN+rVV10": 0.13, "rev-vdW-DF2": 0.53, "optB88-vdW": 0.02, "HSE06-D3(BJ)": 0.47}, {"member": "SiMe₃(NMe₂) [(dimethylamino)trimethylsilane]", "note": "O–[C₃H₉Si]* + Hf(NO₃)₄ → O–Hf(NO₃)₃* + [C₃H₉Si]NO₃, where the inhibitor's group is in square brackets.", "r²SCAN+rVV10": 1.14, "rev-vdW-DF2": 1.52, "optB88-vdW": 1.02, "HSE06-D3(BJ)": 1.67, "ωB97M-V": 0.97}], "agreement": {"margin": 0.1, "all methods": {"on_each_member's_sign": {"agree": 1, "disagree": 0, "too_close_to_tell": 2}, "on_each_pair's_order": {"agree": 2, "disagree": 0, "too_close_to_tell": 1}}, "rev-vdW-DF2 against r²SCAN+rVV10": {"on_each_member's_sign": {"agree": 3, "disagree": 0}, "on_each_pair's_order": {"agree": 2, "disagree": 0, "too_close_to_tell": 1}, "mean_difference": 0.37, "mean_absolute_difference_as_percent_of_the_mean_size": 80.4, "mean_absolute_difference_in_changes_between_members_as_percent_of_their_mean_size": 6.8}, "optB88-vdW against r²SCAN+rVV10": {"on_each_member's_sign": {"agree": 1, "disagree": 0, "too_close_to_tell": 2}, "on_each_pair's_order": {"agree": 2, "disagree": 0, "too_close_to_tell": 1}, "mean_difference": -0.0833, "mean_absolute_difference_as_percent_of_the_mean_size": 18.1, "mean_absolute_difference_in_changes_between_members_as_percent_of_their_mean_size": 9.7}, "HSE06-D3(BJ) against r²SCAN+rVV10": {"on_each_member's_sign": {"agree": 3, "disagree": 0}, "on_each_pair's_order": {"agree": 2, "disagree": 0, "too_close_to_tell": 1}, "mean_difference": 0.417, "mean_absolute_difference_as_percent_of_the_mean_size": 90.6, "mean_absolute_difference_in_changes_between_members_as_percent_of_their_mean_size": 18.4}, "ωB97M-V against r²SCAN+rVV10": {"on_each_member's_sign": {"agree": 2, "disagree": 0}, "on_each_pair's_order": {"agree": 1, "disagree": 0}, "mean_difference": -0.08, "mean_absolute_difference_as_percent_of_the_mean_size": 14.4, "mean_absolute_difference_in_changes_between_members_as_percent_of_their_mean_size": 17.5}}}, {"quantity": "the whole precursor's adsorption energy on the layer with one molecule missing, in eV", "methods_and_checks": ["Plane-wave PAW DFT on slabs in the DFT code. Learned potentials proposed the structures, r²SCAN+rVV10 converged them, and any other method is a single point on those. Energies have no zero-point terms. Each member has the fastest of its searched reactions, by transition-state theory at 250 °C and 10 Pa, so the sort can change along the series. A product can fall back until its by-product leaves, or until a further step uses it up, which is assumed to take a second. An H atom that splits off an arriving molecule on a metal is assumed not to return. The layer is one packing in a small periodic cell, on an ideal slab, and a missing molecule repeats in every cell. A real layer has a range of gaps, and boundaries and dirt, and can spread aside to make room. A co-reactant can also change it, as by hydrolysing a silane's remaining ligands. So these numbers don't say whether a real film grows. No barrier in a layer has been checked against a measurement. Forty cases on layers were searched again, from another seed and with twice the effort. In r²SCAN+rVV10, 76 bound states moved by 0.06 eV on average (5% of the binding), and three were lower by 0.2 to 0.9 eV. 126 reactions' tops moved by 0.15 eV (13% of their mean distance from the gas's level): 12 were lower by 0.2 to 1.3 eV, and 14 higher by 0.2 to 1.0. So the fastest rate at 250 °C moved over a hundredfold on 17 of 75 faces. Both searches share their potentials and their rules for sites, and can miss the same path. These are calculated steps on ideal slabs, and no forecast of whether or where a film grows, even where the methods agree. A rule that we built on such steps called 22 of 50 published cases of selective deposition rightly (44%), where always saying “no selectivity” gets 25."], "members": [{"member": "AcOH [acetic acid]", "r²SCAN+rVV10": -1.49, "rev-vdW-DF2": -1.21, "optB88-vdW": -1.5, "HSE06-D3(BJ)": -1.24, "ωB97M-V": -1.5}, {"member": "SiMe₂(NMe₂)₂ [bis(dimethylamino)dimethylsilane]", "r²SCAN+rVV10": -0.91, "rev-vdW-DF2": -0.65, "optB88-vdW": -1.1, "HSE06-D3(BJ)": -0.81}, {"member": "SiMe₃(NMe₂) [(dimethylamino)trimethylsilane]", "r²SCAN+rVV10": -1.04, "rev-vdW-DF2": -0.77, "optB88-vdW": -1.15, "HSE06-D3(BJ)": -0.82, "ωB97M-V": -1.07}], "agreement": {"margin": 0.1, "all methods": {"on_each_member's_sign": {"agree": 3, "disagree": 0}, "on_each_pair's_order": {"agree": 2, "disagree": 0, "too_close_to_tell": 1}}, "rev-vdW-DF2 against r²SCAN+rVV10": {"on_each_member's_sign": {"agree": 3, "disagree": 0}, "on_each_pair's_order": {"agree": 3, "disagree": 0}, "mean_difference": 0.27, "mean_absolute_difference_as_percent_of_the_mean_size": 23.5, "mean_absolute_difference_in_changes_between_members_as_percent_of_their_mean_size": 3.4}, "optB88-vdW against r²SCAN+rVV10": {"on_each_member's_sign": {"agree": 3, "disagree": 0}, "on_each_pair's_order": {"agree": 2, "disagree": 0, "too_close_to_tell": 1}, "mean_difference": -0.103, "mean_absolute_difference_as_percent_of_the_mean_size": 9.0, "mean_absolute_difference_in_changes_between_members_as_percent_of_their_mean_size": 31.0}, "HSE06-D3(BJ) against r²SCAN+rVV10": {"on_each_member's_sign": {"agree": 3, "disagree": 0}, "on_each_pair's_order": {"agree": 2, "disagree": 0, "too_close_to_tell": 1}, "mean_difference": 0.19, "mean_absolute_difference_as_percent_of_the_mean_size": 16.6, "mean_absolute_difference_in_changes_between_members_as_percent_of_their_mean_size": 25.9}, "ωB97M-V against r²SCAN+rVV10": {"on_each_member's_sign": {"agree": 2, "disagree": 0}, "on_each_pair's_order": {"agree": 1, "disagree": 0}, "mean_difference": -0.02, "mean_absolute_difference_as_percent_of_the_mean_size": 1.6, "mean_absolute_difference_in_changes_between_members_as_percent_of_their_mean_size": 4.4}}}, {"quantity": "the energy of the fastest reaction's top on the layer with one molecule missing, from the reactants, in eV", "methods_and_checks": ["Plane-wave PAW DFT on slabs in the DFT code. Learned potentials proposed the structures, r²SCAN+rVV10 converged them, and any other method is a single point on those. Energies have no zero-point terms. Each member has the fastest of its searched reactions, by transition-state theory at 250 °C and 10 Pa, so the sort can change along the series. A product can fall back until its by-product leaves, or until a further step uses it up, which is assumed to take a second. An H atom that splits off an arriving molecule on a metal is assumed not to return. The layer is one packing in a small periodic cell, on an ideal slab, and a missing molecule repeats in every cell. A real layer has a range of gaps, and boundaries and dirt, and can spread aside to make room. A co-reactant can also change it, as by hydrolysing a silane's remaining ligands. So these numbers don't say whether a real film grows. No barrier in a layer has been checked against a measurement. Forty cases on layers were searched again, from another seed and with twice the effort. In r²SCAN+rVV10, 76 bound states moved by 0.06 eV on average (5% of the binding), and three were lower by 0.2 to 0.9 eV. 126 reactions' tops moved by 0.15 eV (13% of their mean distance from the gas's level): 12 were lower by 0.2 to 1.3 eV, and 14 higher by 0.2 to 1.0. So the fastest rate at 250 °C moved over a hundredfold on 17 of 75 faces. Both searches share their potentials and their rules for sites, and can miss the same path. These are calculated steps on ideal slabs, and no forecast of whether or where a film grows, even where the methods agree. A rule that we built on such steps called 22 of 50 published cases of selective deposition rightly (44%), where always saying “no selectivity” gets 25."], "members": [{"member": "AcOH [acetic acid]", "note": "O–H* + Hf(NO₃)₄ → O–Hf(NO₃)₃* + HNO₃.", "r²SCAN+rVV10": -0.63, "rev-vdW-DF2": -0.4, "optB88-vdW": -0.79, "HSE06-D3(BJ)": -0.48, "ωB97M-V": -0.59}, {"member": "SiMe₂(NMe₂)₂ [bis(dimethylamino)dimethylsilane]", "note": "O–H* + Hf(NO₃)₄ → O–Hf(NO₃)₃* + HNO₃.", "r²SCAN+rVV10": -0.6, "rev-vdW-DF2": -0.33, "optB88-vdW": -0.76, "HSE06-D3(BJ)": -0.49}, {"member": "SiMe₃(NMe₂) [(dimethylamino)trimethylsilane]", "note": "O–H* + Hf(NO₃)₄ → O–Hf(NO₃)₃* + HNO₃.", "r²SCAN+rVV10": -0.7, "rev-vdW-DF2": -0.41, "optB88-vdW": -0.83, "HSE06-D3(BJ)": -0.46, "ωB97M-V": -0.69}], "agreement": {"margin": 0.1, "all methods": {"on_each_member's_sign": {"agree": 3, "disagree": 0}, "on_each_pair's_order": {"agree": 0, "disagree": 0, "too_close_to_tell": 3}}, "rev-vdW-DF2 against r²SCAN+rVV10": {"on_each_member's_sign": {"agree": 3, "disagree": 0}, "on_each_pair's_order": {"agree": 0, "disagree": 0, "too_close_to_tell": 3}, "mean_difference": 0.263, "mean_absolute_difference_as_percent_of_the_mean_size": 40.9, "mean_absolute_difference_in_changes_between_members_as_percent_of_their_mean_size": null}, "optB88-vdW against r²SCAN+rVV10": {"on_each_member's_sign": {"agree": 3, "disagree": 0}, "on_each_pair's_order": {"agree": 0, "disagree": 0, "too_close_to_tell": 3}, "mean_difference": -0.15, "mean_absolute_difference_as_percent_of_the_mean_size": 23.3, "mean_absolute_difference_in_changes_between_members_as_percent_of_their_mean_size": null}, "HSE06-D3(BJ) against r²SCAN+rVV10": {"on_each_member's_sign": {"agree": 3, "disagree": 0}, "on_each_pair's_order": {"agree": 0, "disagree": 0, "too_close_to_tell": 3}, "mean_difference": 0.167, "mean_absolute_difference_as_percent_of_the_mean_size": 25.9, "mean_absolute_difference_in_changes_between_members_as_percent_of_their_mean_size": null}, "ωB97M-V against r²SCAN+rVV10": {"on_each_member's_sign": {"agree": 2, "disagree": 0}, "on_each_pair's_order": {"agree": 0, "disagree": 0, "too_close_to_tell": 1}, "mean_difference": 0.025, "mean_absolute_difference_as_percent_of_the_mean_size": 3.8, "mean_absolute_difference_in_changes_between_members_as_percent_of_their_mean_size": null}}}]}